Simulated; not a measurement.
{"film": "amorphous In–Si oxide (In:Si = 5:1)", "defect": "one H in an oxygen vacancy", "series": "Single H atoms in oxygen vacancies in amorphous In–Si oxide (In:Si = 5:1), from site to site", "method": "Plane-wave PAW DFT in our DFT code, at the one k-point (¼, ¼, ¼) and at the film's own fixed lattice. r²SCAN found the structures, with the middle of a smooth cutoff at 330 eV in the searches and then at 540 eV. HSE06, DD-PBE0 and HISS are single points at those structures, at 510 eV. DD-PBE0 has 1/ε∞ = 0.274 of exact exchange, by the film's calculated ε∞, and HISS is a double range-separated hybrid. An even number of electrons was relaxed without spin, and then tested for a lower magnetic state in r²SCAN, but in the hybrids only at saddles with a narrow gap. \"HSE06, relaxed\" is no single point, but has each structure converged again in HSE06. At each charge DFT relaxed starting structures about the site, and for a full shell that stayed there a learned potential proposed more. The lowest form at the site was taken, which needn't be the lowest in the cell. Where hops were searched, it then settled, step by step, into any lower minimum that it reaches with its electrons kept, either over less than 0.2 eV or, if that minimum is no hop away, by a way no higher than its lowest hop. Values are for the settled form unless they say otherwise. Only forms with the H on metal were searched, and a hydroxyl beside trapped electrons may lie lower, as one did by 1.1 eV in r²SCAN in a cell of amorphous SnO₂. Further electrons count as the defect's if a metal within 4.2 Å of the H has a good share of them, so their trap may be a new bond beside it. Some starts at −1 moved metals, an O or the H by 1 to 3 Å to make room for one, and how fast such a form arises is unknown. The learned potential followed up only the first round of those starts, and only where that gave a new or lower form. A hop moves an O or H by over 1.5 Å to another site, or changes what an H is bonded to. It keeps any trapped electrons at every minimum and saddle on its way, and in r²SCAN has a barrier back of at least 0.15 eV. Its barrier is r²SCAN's highest saddle over the start, with no zero-point energy or correction for images. Where it has several, those within 0.1 eV of that one were tested too, and some lower ones, as where its prefactor is large. Its rate adds the waiting time over any of them that lengthens the wait by a quarter or more in some method. An untested one may still be the slowest. A rate is along that one way, and counts no time in any minimum but the start. A hop's end may fall further. A single hop may be undone, so these aren't the activation energies of diffusion. Climbing-image nudged elastic bands (NEBs) ran towards the likeliest neighbouring minima. A saddle was sought at each hump, and any that converged was relaxed down both sides, until saddles, or NEBs with no hump, joined the two ends, or a few rounds had run. The lowest hops found are given, with each sort of end in turn. Rates are from harmonic transition-state theory with quantum modes and no thermal expansion, times Skodje and Truhlar's tunnelling factor for a parabolic barrier. A prefactor is one saddle's rate divided by exp(−barrier/kT), so it includes the zero-point energy, which the barrier leaves out. Every method's rate has r²SCAN's prefactor, in which any other mode within 15 cm⁻¹ of zero counts as 15. The modes are the whole cell's, at the lower cutoff. Structures and charges are r²SCAN's. A metal counts as bonded to O and to H within 2.65 and 2.45 Å for In and 2.15 and 1.95 Å for Si. A bond to O is broken or made if it passes that by 0.15 Å on both sides. Coordinates are in Å from the O, the vacant site, the H or the middle of two H.", "film's_making": "The film is modelled by 6 cubic and periodic cells of 155 atoms, with no surface and no hydrogen of their own. They're fully oxidised (In at +3, Si at +4), so no cation dopes them, and they have no carriers. A learned potential cooled each from a melt, at 30 K/ps from 1,900 to 700 K, at no pressure. Its cations began mixed at random, and cells so small can't show whether they would separate. r²SCAN relaxed the cells to zero pressure, though a cube keeps a shear stress, mostly of 1 to 2 GPa, and aged them: it put a vacancy (neutral, and +2) or a proton at each O, or a hydride beside each metal atom, relaxed, undid that and relaxed again, and kept forms that were over 0.04 eV lower with no O–O or metal–metal bond. A wider search can still find lower ones. A sputtered or ALD film isn't made so, and its structure may differ.", "known_errors": "A random sample of defects was repeated, across some tens of amorphous oxides of In or Sn with various other cations. At the same structures, 55 r²SCAN barriers differed in VASP by 0.04 eV (root mean square; 5% of their mean). Against the RPA at the same structures, 227 barriers differed by 14% of their mean in r²SCAN, 8% in HSE06, 7% in DD-PBE0 and 18% in HISS (root mean squares). On average r²SCAN's were 7% lower, and HISS's 7% higher. The following tests are of the same methods in amorphous In–Ga–Zn oxides, and not in this film. At 34 sites r²SCAN's search was repeated with twice the effort and another seed. Of their 50 lowest barriers, 37 stayed within 0.05 eV. The rest moved by a median of 24%, and three several-fold, mostly as the defect began in another form. At the full cutoff and with opposite finite differences, 12 hops' r²SCAN prefactors moved by 0.08 of a decade (root mean square; 20%), but the harmonic approximation itself wasn't tested. Converged again in cells eight times as large, in r²SCAN at the lower cutoff, 61 barriers moved by 0.10 eV (root mean square; 12% of their mean), and most where the defect rearranges the film widely. Nine more had saddles whose filled level lay over r²SCAN's conduction edge or within 0.3 eV of it, and at least four of those ionised. Even with their electrons kept at the defect, the nine fell by 25% on average (17% in HSE06 at those structures), and two by over 75%.", "lab_check": "Nothing that this method gives for defects in this film has been checked against measurements. Against six measured amorphous oxides with Sn or Mg, HSE06's gaps were on average 31% too narrow, and HISS's and DD-PBE0's 12 and 15% off (root mean squares). What follows is of the same method in oxides of In, Ga and Zn alone. We found no measured barrier or rate that is known to be this defect's, so these values are unchecked. Models of films' anneals and transistors' drift that were built on like calculations have missed their tests against measurements.", "cell": {"atoms": "In50 Si10 O95", "side_Å": 12.66, "film's_density_g/cm³": 6.14}, "site": "cell 4, site 76 (In2Si), an O that was chosen at random, apart from its cell's others", "charges": [{"charge": "+1", "start": {"vacant_O_site_in_the_perfect_film": {"its_metals_(and_how_many_O_each_has)": "Si at 1.65 Å (4 O), In at 2.10 Å (4 O), In at 2.15 Å (6 O)", "Bader_charge_e": -1.48, "electron's_potential_energy_over_the_mean_at_O_eV": -0.76}, "hydrogen_is": "H on metal", "hydrogen": [{"nearest_O_Å": 2.665, "its_metals": "In at 1.83 Å (3 O), In at 1.94 Å (4 O)", "Bader_charge_e": -0.38}]}, "search": "69 relaxations at neighbouring places, 40 NEBs and 45 saddles", "ionising": "It can give electrons to the conduction band, as it becomes a hydroxyl. In r²SCAN the lowest such way found has its top 1.64 eV over the start. That is only an upper bound, and has no rate, since the band lies well over its true edge at this k-point.", "hops": [{"hop": "from H on metal to a hydroxyl", "saddles_on_the_way": 1, "H_moves_Å": [2.2], "film's_change": {"furthest_move": "In by 0.85 Å", "move_over_0.5_Å": "1 In and 2 O", "bonds_broken": "2 In–O", "bonds_made": "1 In–O"}, "saddle": {"its_unstable_mode_moves_most": "H", "hydrogen": [{"nearest_O_Å": 1.525, "its_metals": "In at 1.88 Å (3 O), In at 2.33 Å (4 O)", "Bader_charge_e": -0.04}], "atoms_within_3.5_Å_of_the_moving_H_xyz": "H 0.00 0.00 0.00; O 1.43 0.53 -0.01; In -1.59 0.23 0.97; In -0.16 -1.58 -1.70; O -0.36 2.06 -1.19; Si 2.38 -0.80 -0.02; O 1.51 -2.12 -0.48; O 0.98 -0.21 -2.86; O -1.41 2.38 1.32; In 1.50 1.70 -2.13; In 0.30 3.30 0.32; O -1.93 -2.71 0.69; O 2.98 -0.88 1.51", "imaginary_wavenumber_cm⁻¹": 1046}, "end": {"hydrogen_is": "a hydroxyl", "hydrogen": [{"nearest_O_Å": 0.975, "next_O_Å": 2.06, "between_those_O_Å": 2.63, "nearest_O's_metals": "Si at 1.68 Å (4 O), In at 2.60 Å (6 O), In at 2.61 Å (6 O)", "Bader_charge_e": 0.57}], "trapped_electrons": {"of_the_highest_filled_level": "In with 3 O has 25% (and gains 0.78 e), In with 4 O has 13% (and gains 0.36 e)", "closest_of_those_metals": "In–In at 3.16 Å, against 3.66 in the perfect film"}}, "end_over_the_start_eV": {"r²SCAN": 0.23, "HSE06": 0.19, "DD-PBE0": 0.23, "HISS": 0.41, "HSE06, relaxed": 0.19}, "barrier_eV": {"r²SCAN": 1.18, "HSE06": 1.22, "DD-PBE0": 1.26, "HISS": 1.46, "HSE06, relaxed": 1.2}, "barrier's_range_across_methods": {"eV": 0.27, "percent_of_their_mean": 22}, "zero-point_change_eV": -0.08, "rates": {"100 °C": {"prefactor_THz": 200.0, "log10_of_the_rate_per_second": {"r²SCAN": -1.7, "HSE06": -2.2, "DD-PBE0": -2.8, "HISS": -5.4, "HSE06, relaxed": -1.9}, "range_in_decades": 3.7, "H's_rate_over_D's": 2.7}, "250 °C": {"prefactor_THz": 91.0, "log10_of_the_rate_per_second": {"r²SCAN": 2.6, "HSE06": 2.2, "DD-PBE0": 1.8, "HISS": -0.1, "HSE06, relaxed": 2.4}, "range_in_decades": 2.6, "H's_rate_over_D's": 1.9}, "400 °C": {"prefactor_THz": 66.0, "log10_of_the_rate_per_second": {"r²SCAN": 5.0, "HSE06": 4.7, "DD-PBE0": 4.3, "HISS": 2.9, "HSE06, relaxed": 4.8}, "range_in_decades": 2.0, "H's_rate_over_D's": 1.7}}}, {"hop": "H moves among the metals", "saddles_on_the_way": 1, "H_moves_Å": [2.6], "film's_change": {"furthest_move": "O by 1.57 Å", "move_over_0.5_Å": "10 O, 4 In and 1 Si", "bonds_broken": "8 In–O", "bonds_made": "7 In–O"}, "saddle": {"its_unstable_mode_moves_most": "H", "hydrogen": [{"nearest_O_Å": 2.148, "its_metals": "In at 1.71 Å (3 O)", "Bader_charge_e": -0.34}], "atoms_within_3.5_Å_of_the_moving_H_xyz": "H 0.00 0.00 0.00; In 1.24 -0.40 1.11; O -2.13 -0.12 0.28; O -1.25 -0.06 -2.21; In 0.33 1.51 -2.10; O 2.10 1.18 -1.08; In -1.50 2.10 0.87; Si -2.46 -0.57 -1.25; O 2.78 -1.28 -0.02; O 2.23 1.26 1.72; O -1.40 2.50 -1.26; O 0.73 -1.04 3.03", "imaginary_wavenumber_cm⁻¹": 219}, "end": {"hydrogen_is": "H on metal", "hydrogen": [{"nearest_O_Å": 2.331, "its_metals": "In at 1.79 Å (3 O), In at 1.99 Å (5 O)", "Bader_charge_e": -0.42}]}, "end_over_the_start_eV": {"r²SCAN": 1.39, "HSE06": 1.43, "DD-PBE0": 1.46, "HISS": 1.61, "HSE06, relaxed": 1.47}, "barrier_eV": {"r²SCAN": 1.59, "HSE06": 1.55, "DD-PBE0": 1.56, "HISS": 1.63, "HSE06, relaxed": 1.59}, "barrier's_range_across_methods": {"eV": 0.08, "percent_of_their_mean": 5}, "zero-point_change_eV": -0.03, "rates": {"100 °C": {"prefactor_THz": 3.9, "log10_of_the_rate_per_second": {"r²SCAN": -8.9, "HSE06": -8.3, "DD-PBE0": -8.5, "HISS": -9.4, "HSE06, relaxed": -8.8}, "range_in_decades": 1.1, "H's_rate_over_D's": 1.3}, "250 °C": {"prefactor_THz": 3.7, "log10_of_the_rate_per_second": {"r²SCAN": -2.7, "HSE06": -2.3, "DD-PBE0": -2.5, "HISS": -3.1, "HSE06, relaxed": -2.7}, "range_in_decades": 0.8, "H's_rate_over_D's": 1.2}, "400 °C": {"prefactor_THz": 3.7, "log10_of_the_rate_per_second": {"r²SCAN": 0.7, "HSE06": 1.0, "DD-PBE0": 0.9, "HISS": 0.4, "HSE06, relaxed": 0.7}, "range_in_decades": 0.6, "H's_rate_over_D's": 1.2}}, "notes": ["In HISS there is little or no barrier back, so the end wouldn't last."]}, {"hop": "the O about the H rearrange", "saddles_on_the_way": 2, "at_the_highest": "a rearrangement on the way", "H_moves_Å": [1.03], "film's_change": {"furthest_move": "Si by 1.76 Å", "move_over_0.5_Å": "1 Si, 5 O and 2 In", "bonds_broken": "6 In–O and 1 Si–O", "bonds_made": "6 In–O and 1 Si–O"}, "saddle": {"its_unstable_mode_moves_most": "O", "hydrogen": [{"nearest_O_Å": 2.15, "its_metals": "Si at 1.66 Å (4 O), In at 1.83 Å (4 O)", "Bader_charge_e": -0.58}], "moving_O's_metals": "Si at 1.68 Å (4 O), Si at 2.10 Å (4 O), In at 2.14 Å (5 O)", "atoms_within_3.5_Å_of_the_moving_O_xyz": "O 0.00 0.00 0.00; Si -0.01 -1.33 -1.03; Si -0.65 1.88 -0.67; In 0.29 -0.49 2.07; H 0.80 1.99 0.13; O 0.52 -0.58 -2.37; O -1.94 1.08 -1.33; O -1.56 -1.84 -1.07; O -1.92 -0.37 1.96; O 0.97 -2.58 -0.77; In -2.87 -0.43 -0.08; O 0.16 2.48 -1.97; In 1.84 1.07 -2.38; O -1.37 2.99 0.30; O -0.20 -2.62 2.06; O 2.23 0.12 2.53; O 3.31 0.57 -0.88", "imaginary_wavenumber_cm⁻¹": 126}, "end": {"hydrogen_is": "H on metal", "hydrogen": [{"nearest_O_Å": 2.294, "its_metals": "In at 1.75 Å (4 O), In at 2.22 Å (5 O)", "Bader_charge_e": -0.39}]}, "end_over_the_start_eV": {"r²SCAN": 1.56, "HSE06": 1.71, "DD-PBE0": 1.76, "HISS": 1.99, "HSE06, relaxed": 1.73}, "barrier_eV": {"r²SCAN": 1.71, "HSE06": 1.82, "DD-PBE0": 1.87, "HISS": 2.06, "HSE06, relaxed": 1.87}, "barrier's_range_across_methods": {"eV": 0.34, "percent_of_their_mean": 18}, "zero-point_change_eV": -0.08, "rates": {"100 °C": {"prefactor_THz": 94.0, "log10_of_the_rate_per_second": {"r²SCAN": -9.2, "HSE06": -10.6, "DD-PBE0": -11.3, "HISS": -13.8, "HSE06, relaxed": -11.3}, "range_in_decades": 4.6, "H's_rate_over_D's": 0.8}, "250 °C": {"prefactor_THz": 77.0, "log10_of_the_rate_per_second": {"r²SCAN": -2.6, "HSE06": -3.7, "DD-PBE0": -4.2, "HISS": -5.9, "HSE06, relaxed": -4.1}, "range_in_decades": 3.3, "H's_rate_over_D's": 0.8}, "400 °C": {"prefactor_THz": 72.0, "log10_of_the_rate_per_second": {"r²SCAN": 1.0, "HSE06": 0.2, "DD-PBE0": -0.2, "HISS": -1.5, "HSE06, relaxed": -0.1}, "range_in_decades": 2.6, "H's_rate_over_D's": 0.9}}}]}], "note_on_the_runs": "A run of rough relaxations has up to four, with the time of all and the steps of the longest.", "run_times": ["rough r²SCAN relaxations of a search, in our DFT code, 26 runs (155 atoms): 386 to 2,146 s each on 4 vCPUs (AMD EPYC, Intel Xeon).", "rough r²SCAN bands, with their saddles and descents, in our DFT code, 40 runs (155 atoms): 177 to 5,813 s each on 4 vCPUs (AMD EPYC, AMD EPYC 9755, Intel Xeon).", "r²SCAN saddle search and single point, in our DFT code, 4 runs (155 atoms): 338 to 439 s each on 8 vCPUs (AMD EPYC 9755).", "single points in HSE06, DD-PBE0, HISS, with the search for lower states, in our DFT code, 5 runs (155 atoms): 37 to 53 s each on one H100.", "HSE06 saddle search and single point, in our DFT code, 3 runs (155 atoms): 26 to 33 s each on one H100.", "r²SCAN relaxation and single point, in our DFT code, 3 runs (155 atoms): 232 to 283 s each on 8 vCPUs (AMD EPYC, AMD EPYC 9755).", "HSE06 relaxation and single point, in our DFT code, 3 runs (155 atoms): 24 to 29 s each on one H100.", "the whole cell's rough r²SCAN force constants, by finite differences, in our DFT code, 4 runs (155 atoms): 149 to 236 s each on one H100.", "single points with the search for lower states, in our DFT code, with no result as it stopped with an error: 2 s on one H100.", "single points in HSE06, DD-PBE0, HISS, with the search for lower states, in our DFT code (155 atoms): 1,527 s on 16 vCPUs (Intel Xeon)."]}